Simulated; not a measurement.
{"material": "P-3m1 Ta₂C(10-10) on Pmc2₁ ScAlN₂(100) [wurtzite (11-20)]", "family": "metals on semiconductors and insulators", "design": {"substrate": "ScAlN2", "film": "Ta2C", "fit": 1}, "method": "One abrupt interface between two stoichiometric slabs in vacuum, at 0 K, with the film strained to the substrate. Indices are on the axes of each space group's standard setting. Each crystal was relaxed beforehand in r²SCAN+rVV10 in VASP. The learned potential PET-MAD ranked its faces and endings, and with D3 chose the arrangement, and but for magnetic metals and some other magnets set the film's thinning and inner displacements and each slab's far face, which DFT holds as they are. r²SCAN+rVV10 in our DFT code (PAW, 480 eV, dipole correction) relaxed up to 6 Å on each side of the interface, and the same atoms of each slab alone, for up to three pairs of endings. The values are those of the pair with the highest work of separation less the cost of its two cuts, which is the potential's less what the bare slabs gain in DFT. Band edges are those of the unstrained bulk crystals in HSE06, plus any spin–orbit shift from r²SCAN in VASP, lined up by the atoms' potentials in each slab's middle, and followed to the interface along any field there.", "check_against_measurements": {"summary": "The barriers were compared with published measurements on 249 pairs, whatever face was measured and with a pair's two barriers related by its measured gap, and were 0.45 eV off for electrons and 0.53 for holes (root mean square), with the largest misses on wide gaps. Their differences between two substrates under one metal beat predicting none, though for electrons only narrowly without the gaps of over 5 eV, but those between two metals on one substrate didn't: they were 0.44 eV off against 0.38, though 70% of those measured at 0.2 eV or more had the right sign. The works were compared with those of 62 pairs, mostly from liquid drops on ceramics or glass and then raised by 28% (the median by which the solid metals' calculated surface energies exceed their liquids' measured surface tensions), and were 0.76 J/m² too high on average, most of all on nitrides, SiC and diamond, and their differences were worse than predicting none (1.04 against 0.54 J/m²). The dipole is unchecked. Where two metals' barriers were calculated to differ by 0.65 eV or more, the measured difference was typically a third of that, so a ranking of metals is the calculation's, and may not hold in real contacts. The 25 electron barriers that were calculated at 0.6 eV or less, with 1.5 eV or more for holes, were 0.5 eV too low on average. About a fifth of the library was added after this comparison: most of its magnets, ordered alloys and semimetals, every crystal of over 24 atoms, and those with Pr, Nd or a noble gas. Eleven electron barriers with those metals, seven of them Cr's, were then 0.77 eV off, or 0.43 without Cr on BN, which was 2.2 eV too low. Three more were stopped unfinished.", "properties": {"electron barrier": {"bar": "missed, with an error in a change of substrate of 0.63 eV, against a bar of 0.40 and 1.31 for predicting no change", "least_change_taken_as_resolved": "0.65 eV"}, "hole barrier": {"bar": "missed, with an error in a change of substrate of 0.80 eV, against a bar of 0.40 and 1.71 for predicting no change", "least_change_taken_as_resolved": "0.8 eV"}}, "failed": {"a barrier's change between two metals on one substrate": "an error of 0.44 eV, against a bar of 0.40 and 0.38 for predicting no change", "work of separation": "an error in a change of 1.04 J/m², against a bar of 0.45 and 0.54 for predicting no change"}}, "known_limit": "Against measurements of liquid metals on crystals with a gap, this method's works of separation did worse than predicting no change. They are those of ideal, clean faces, and can be many times the measured ones, above all on diamond, SiC and nitrides.", "warnings": ["Under this face, ScAlN₂'s ordered cell has planes with unlike shares of Sc and Al, where a random alloy's are alike. So its bare levels and the values belong to this ordering and ending, and needn't be the alloy's.", "ScAlN₂ is a small ordered cell, which stands for a crystal whose mixed atoms are usually disordered. Its gap and band edges may differ from a random one's by a few tenths of an eV.", "Nothing tests how far the two crystals would react in time, or whether this interface could be grown. Other faces, endings or oxygen contents can give very different values."], "caution": "Some of these results are doubtful; see the notes after them.", "substrate": {"formula": "ScAlN2", "space_group": "Pmc2_1", "lattice_lengths_A": [3.322, 5.916, 4.934], "face": "(100)", "cells_in_the_ending": 1, "outer_planes_before_relaxing": "Al₂N₂, Sc₂N₂ at 1.7 Å", "on_the_relaxed_bare_face": "each element's outermost atom lies at a depth of 0.0 Å for N, 0.3 Å for Al and 1.6 Å for Sc", "hse06_gap_eV": 4.21, "r2scan_rvv10_gap_without_spin_orbit_coupling_eV": 3.37, "spin_orbit_coupling_included": false, "bare_ionisation_energy_eV": 6.83, "bare_electron_affinity_eV": 2.63}, "film": {"formula": "Ta2C", "space_group": "P-3m1", "lattice_lengths_A": [3.103, 3.103, 4.935], "face": "(10-10)", "cells_in_the_ending": 1, "outer_planes_before_relaxing": "Ta, C at 0.9 Å, Ta at 1.8 Å, Ta at 2.7 Å", "on_the_relaxed_bare_face": "each element's outermost atom lies at a depth of 0.0 Å for Ta and 0.6 Å for C", "note": "The lattice lengths are the unstrained crystal's, and the bare levels the strained film's.", "bare_work_function_eV": 3.93}, "fit": "2 cells of Ta₂C(10-10) on 1 of ScAlN₂(100), with [0001] along [001], in 29.2 Å² and 78 atoms; the film is strained by +0.0% and −4.7% in the plane and +1.5% along its normal", "values": {"electron_barrier_eV": 1.37, "hole_barrier_eV": 2.84, "work_of_separation_J_per_m2": 2.97, "shortest_distance_across_A": 2.09, "interface_dipole_eV": -0.07}, "standard_errors": {"work_of_separation_J_per_m2": 0.14, "electron_barrier_eV": 0.07, "hole_barrier_eV": 0.07, "interface_dipole_eV": 0.13, "shortest_distance_across_A": 0.03}, "definitions": {"electron_barrier_eV": "The substrate's conduction edge less the Fermi level.", "hole_barrier_eV": "The Fermi level less the substrate's valence edge.", "work_of_separation_J_per_m2": "The energy to part the interface into two relaxed slabs, with the film still strained.", "shortest_distance_across_A": "The shortest distance between an atom of the substrate and one of the film.", "interface_dipole_eV": "How far joining raises the film's levels against the substrate's, from where a common vacuum level puts them.", "standard_errors": "Rough allowances for tied endings, a field in a slab, charge in r²SCAN's bands or a semimetal's gap on the k-mesh. They aren't statistical, and leave out the method's own error."}, "search": ["the learned potential PET-MAD, with D3's dispersion, relaxed 96 placings of 6 pairs of endings, and has a work of separation of 3.03 J/m² for this one", "ScAlN₂ ends, before relaxing and in one cell of its face, in Al₂N₂, Sc₂N₂ at 1.7 Å", "Ta₂C ends, before relaxing and in one cell of its face, in Ta, C at 0.9 Å, Ta at 1.8 Å, Ta at 2.7 Å", "ScAlN₂'s indices are on its ordered cell's axes, and its (100) is the (11-20) face of its parent wurtzite"], "other_endings": ["in the same DFT with Ta₂C ending in Ta, Ta at 0.9 Å, C at 1.8 Å, Ta at 2.7 Å, which ranks 0.15 J/m² behind: electron barrier 1.52 eV, hole barrier 2.69 eV, dipole +0.20 eV and work of separation 3.24 J/m², with a bare work function of 4.34 eV for Ta₂C and Ta–N nearest across (its joined cell's furthest atom, of N, moved 0.39 Å; less sure, for a field in a slab)", "in the same DFT with ScAlN₂ ending in Sc₂N₂, Al₂N₂ at 1.7 Å, which ranks 0.33 J/m² behind: electron barrier 1.78 eV, hole barrier 2.43 eV, dipole +2.44 eV and work of separation 2.63 J/m², with a bare ionisation energy of 3.93 eV for ScAlN₂ and Ta–N nearest across (its joined cell's furthest atom, of Ta, moved 0.59 Å; less sure, for states deep in a bare slab's gap)", "another pair of endings ties with the first, in this ranking or in the potential's alone, so its values could have come first"], "bonding": "shortest distance across 2.09 Å (Ta–N, the film's atom first); contacts within 1.17 times their covalent radii and 0.7 Å of both atoms' shortest: Ta–N 10.3 per nm² at 2.09–2.59 Å, Ta–Al 6.9 per nm² at 2.62–2.65 Å", "structure": {"cell_A": [[4.934, 0.0, 0.0], [0.0, 5.916, 0.0], [0.0, 0.0, 46.08]], "symbols": "Sc Sc N N Al Al N N Sc Sc N N Al Al N N Sc Sc N N Al Al N N Sc Sc N N Al Al N N Sc Sc N N Al Al N N Sc Sc N N Al Al N N Ta C Ta Ta C Ta Ta C Ta Ta C Ta Ta C Ta Ta C Ta Ta C Ta Ta C Ta Ta C Ta Ta C Ta", "substrate_atoms": 48, "positions_from_the_learned_potential_A": [[4.9, 4.91, 6.76], [2.43, 1.01, 6.76], [2.08, 4.94, 6.9], [4.54, 0.98, 6.9], [2.52, 3.93, 8.44], [0.05, 1.99, 8.44], [4.42, 3.79, 8.4], [1.95, 2.12, 8.4], [4.92, 4.88, 10.1], [2.45, 1.04, 10.1], [2.15, 4.83, 10.13], [4.62, 1.09, 10.13], [2.56, 3.9, 11.76], [0.09, 2.01, 11.76], [4.44, 3.78, 11.76], [1.97, 2.13, 11.76], [4.93, 4.88, 13.43], [2.46, 1.04, 13.43], [2.16, 4.83, 13.43], [4.63, 1.09, 13.43], [2.56, 3.9, 15.09], [0.09, 2.01, 15.09], [4.44, 3.78, 15.09], [1.97, 2.13, 15.09], [4.93, 4.88, 16.75], [2.46, 1.04, 16.75], [2.16, 4.83, 16.75], [4.63, 1.09, 16.75], [2.56, 3.9, 18.41], [0.09, 2.01, 18.41], [4.44, 3.78, 18.41], [1.97, 2.13, 18.41], [4.93, 4.88, 20.07], [2.46, 1.04, 20.07], [2.16, 4.83, 20.07], [4.63, 1.09, 20.07], [2.55, 3.88, 21.65], [0.09, 2.01, 21.71], [4.42, 3.79, 21.79], [1.97, 2.11, 21.77], [4.87, 4.85, 23.49], [2.47, 0.99, 23.4], [2.06, 4.82, 23.27], [4.63, 1.04, 23.33], [2.46, 3.78, 24.68], [0.11, 1.83, 25.03], [4.21, 3.75, 25.28], [1.91, 2.11, 25.03], [0.66, 2.09, 39.32], [1.93, 0.61, 38.7], [3.21, 2.09, 37.79], [0.72, 0.62, 36.75], [2.04, 2.1, 35.93], [3.3, 3.58, 35.01], [0.79, 2.09, 34.08], [2.05, 0.63, 33.17], [3.32, 2.11, 32.26], [0.8, 0.63, 31.34], [2.06, 2.11, 30.41], [3.38, 3.57, 29.56], [0.85, 2.1, 28.55], [2.11, 0.58, 27.67], [3.14, 2.1, 26.81], [0.66, 5.05, 39.32], [1.93, 3.57, 38.7], [3.21, 5.05, 37.79], [0.72, 3.57, 36.75], [2.04, 5.05, 35.93], [3.3, 0.62, 35.01], [0.79, 5.05, 34.08], [2.05, 3.58, 33.17], [3.32, 5.07, 32.26], [0.8, 3.58, 31.34], [2.08, 5.06, 30.44], [3.38, 0.64, 29.57], [0.92, 5.07, 28.62], [2.1, 3.63, 27.69], [3.54, 5.03, 26.93]], "relaxed_positions_A": [[4.9, 4.91, 6.76], [2.43, 1.01, 6.76], [2.08, 4.94, 6.9], [4.54, 0.98, 6.9], [2.52, 3.93, 8.44], [0.05, 1.99, 8.44], [4.42, 3.79, 8.4], [1.95, 2.12, 8.4], [4.92, 4.88, 10.1], [2.45, 1.04, 10.1], [2.15, 4.83, 10.13], [4.62, 1.09, 10.13], [2.56, 3.9, 11.76], [0.09, 2.01, 11.76], [4.44, 3.78, 11.76], [1.97, 2.13, 11.76], [4.93, 4.88, 13.43], [2.46, 1.04, 13.43], [2.16, 4.83, 13.43], [4.63, 1.09, 13.43], [2.56, 3.9, 15.09], [0.09, 2.01, 15.09], [4.44, 3.78, 15.09], [1.97, 2.13, 15.09], [4.93, 4.88, 16.75], [2.46, 1.04, 16.75], [2.16, 4.83, 16.75], [4.63, 1.09, 16.75], [2.56, 3.9, 18.41], [0.09, 2.01, 18.41], [4.44, 3.78, 18.41], [1.97, 2.13, 18.41], [4.93, 4.88, 20.07], [2.46, 1.04, 20.07], [2.16, 4.83, 20.07], [4.63, 1.09, 20.07], [2.55, 3.89, 21.68], [0.1, 2.03, 21.71], [4.43, 3.82, 21.78], [1.99, 2.11, 21.74], [4.84, 4.9, 23.5], [2.46, 1.02, 23.44], [2.06, 4.85, 23.26], [4.64, 1.09, 23.31], [2.38, 3.97, 24.83], [0.1, 1.93, 24.99], [4.25, 3.78, 25.3], [1.92, 2.2, 25.02], [0.63, 2.01, 39.38], [1.9, 0.53, 38.75], [3.18, 2.01, 37.85], [0.69, 0.54, 36.8], [2.01, 2.02, 35.98], [3.27, 3.5, 35.07], [0.76, 2.01, 34.14], [2.03, 0.55, 33.23], [3.29, 2.03, 32.32], [0.79, 0.55, 31.38], [2.06, 2.03, 30.47], [3.39, 3.49, 29.6], [0.88, 2.02, 28.63], [2.11, 0.5, 27.72], [3.06, 2.0, 26.76], [0.63, 4.97, 39.38], [1.9, 3.49, 38.75], [3.18, 4.97, 37.85], [0.69, 3.49, 36.8], [2.01, 4.97, 35.98], [3.27, 0.54, 35.07], [0.76, 4.97, 34.14], [2.03, 3.5, 33.23], [3.29, 4.99, 32.32], [0.8, 3.51, 31.38], [2.09, 4.99, 30.48], [3.38, 0.57, 29.61], [0.91, 4.99, 28.67], [2.11, 3.55, 27.73], [3.57, 4.95, 26.94]], "largest_force_eV_per_A": 0.054}, "notes_on_the_results": {"warnings": ["The slab of ScAlN₂ carries a field, by which its levels are put 0.30 eV lower at the interface than in its middle. The values are less sure for that."]}, "run_times": ["structure search with the learned potential PET-MAD and D3 (78 atoms): 213 s on 16 vCPUs (AMD EPYC).", "r²SCAN+rVV10 potentials and edges of a bulk crystal in our DFT code (8 atoms): 4 s on 16 vCPUs (AMD EPYC).", "HSE06 band edges of a bulk crystal in our DFT code (8 atoms): 5 s on 16 vCPUs (AMD EPYC).", "r²SCAN+rVV10 relaxation of a slab in our DFT code, 6 runs (30 to 78 atoms): 42 to 360 s each on 16 vCPUs (AMD EPYC).", "r²SCAN+rVV10 single point of a slab in our DFT code, 6 runs (30 to 78 atoms): 20 to 190 s each on 16 vCPUs (AMD EPYC, Intel Xeon).", "r²SCAN+rVV10 relaxation of a slab in our DFT code (78 atoms): 811 s on 16 vCPUs (AMD EPYC).", "r²SCAN+rVV10 single point of a slab in our DFT code (78 atoms): 839 s on 16 vCPUs (Intel Xeon)."]}